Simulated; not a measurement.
{"series": "Ordered monolayers: R–SO₃H → RSO₃* + H*; bare monoclinic WO₃(001); 1.84 molecules per nm²", "what_changes": "the tail", "about": "These values are gathered from the members' own records, and the series may have further members that aren't given here. A pair of members is compared in the methods that have both. The methods disagree on it if two put it in opposite orders, each by more than any stated margin, and it's otherwise too close to tell if one is within that margin. Signs are counted likewise. A percentage is null where the mean size is within the margin. Agreement between methods doesn't show that they're right.", "quantities": [{"quantity": "the energy of the equation, per molecule, in eV", "methods_and_checks": ["Plane-wave PAW DFT in VASP 6.6.1, at 0 K with no vibrations. rev-vdW-DF2 relaxed the structures, and r²SCAN+rVV10, optB88-vdW and BEEF-vdW are single points on those. These calculations missed our marks against measured monolayers, as their changes of work function are off by 69 to 87%, mostly too negative, and their energies are unchecked. A second, harder search of 55 random layers found a packing over 0.1 eV lower for 3 of them, by up to 0.3 eV (16%). It moved their changes of work function, which depend strongly on the packing, by about 0.14 eV (12%) on average, and by up to 1.6 eV."], "members": [{"member": "R = butyl", "note": "Protons moved as it relaxed. In each cell the molecules have given none to the face, where by the equation they give 1. The values are of the relaxed structure.", "rev-vdW-DF2": -1.65, "r²SCAN+rVV10": -1.81, "optB88-vdW": -1.93, "BEEF-vdW": -1.1}, {"member": "R = phenyl", "note": "Protons moved as it relaxed. In each cell the molecules have given none to the face, where by the equation they give 1. The values are of the relaxed structure.", "rev-vdW-DF2": -1.43, "r²SCAN+rVV10": -1.56, "optB88-vdW": -1.67, "BEEF-vdW": -1.04}, {"member": "R = octyl", "note": "Protons moved as it relaxed. In each cell the molecules have given none to the face, where by the equation they give 1. The values are of the relaxed structure.", "rev-vdW-DF2": -1.8, "r²SCAN+rVV10": -1.96, "optB88-vdW": -2.18, "BEEF-vdW": -1.34}, {"member": "R = 1H,1H,2H,2H-perfluorodecyl", "note": "Protons moved as it relaxed. In each cell the molecules have given none to the face, where by the equation they give 1. The values are of the relaxed structure.", "rev-vdW-DF2": -1.96, "r²SCAN+rVV10": -2.24, "optB88-vdW": -2.55, "BEEF-vdW": -1.71}, {"member": "R = dodecyl", "note": "Protons moved as it relaxed. In each cell the molecules have given none to the face, where by the equation they give 1. The values are of the relaxed structure.", "rev-vdW-DF2": -2.1, "r²SCAN+rVV10": -2.24, "optB88-vdW": -2.6, "BEEF-vdW": -1.57}, {"member": "R = octadecyl", "note": "Protons moved as it relaxed. In each cell the molecules have given none to the face, where by the equation they give 1. The values are of the relaxed structure.", "rev-vdW-DF2": -2.57, "r²SCAN+rVV10": -2.72, "optB88-vdW": -3.29, "BEEF-vdW": -1.89}], "agreement": {"margin": 0.1, "all methods": {"on_each_member's_sign": {"agree": 6, "disagree": 0}, "on_each_pair's_order": {"agree": 13, "disagree": 1, "too_close_to_tell": 1}}, "r²SCAN+rVV10 against rev-vdW-DF2": {"on_each_member's_sign": {"agree": 6, "disagree": 0}, "on_each_pair's_order": {"agree": 14, "disagree": 0, "too_close_to_tell": 1}, "mean_difference": -0.17, "mean_absolute_difference_as_percent_of_the_mean_size": 8.9, "mean_absolute_difference_in_changes_between_members_as_percent_of_their_mean_size": 11.4}, "optB88-vdW against rev-vdW-DF2": {"on_each_member's_sign": {"agree": 6, "disagree": 0}, "on_each_pair's_order": {"agree": 14, "disagree": 0, "too_close_to_tell": 1}, "mean_difference": -0.452, "mean_absolute_difference_as_percent_of_the_mean_size": 23.5, "mean_absolute_difference_in_changes_between_members_as_percent_of_their_mean_size": 47.9}, "BEEF-vdW against rev-vdW-DF2": {"on_each_member's_sign": {"agree": 6, "disagree": 0}, "on_each_pair's_order": {"agree": 13, "disagree": 1, "too_close_to_tell": 1}, "mean_difference": 0.477, "mean_absolute_difference_as_percent_of_the_mean_size": 24.8, "mean_absolute_difference_in_changes_between_members_as_percent_of_their_mean_size": 37.4}}}, {"quantity": "the change of work function, in eV", "methods_and_checks": ["Plane-wave PAW DFT in VASP 6.6.1, at 0 K with no vibrations. rev-vdW-DF2 relaxed the structures, and r²SCAN+rVV10, optB88-vdW and BEEF-vdW are single points on those. These calculations missed our marks against measured monolayers, as their changes of work function are off by 69 to 87%, mostly too negative, and their energies are unchecked. A second, harder search of 55 random layers found a packing over 0.1 eV lower for 3 of them, by up to 0.3 eV (16%). It moved their changes of work function, which depend strongly on the packing, by about 0.14 eV (12%) on average, and by up to 1.6 eV."], "members": [{"member": "R = butyl", "note": "Protons moved as it relaxed. In each cell the molecules have given none to the face, where by the equation they give 1. The values are of the relaxed structure.", "rev-vdW-DF2": -0.88, "r²SCAN+rVV10": -0.87, "optB88-vdW": -0.88, "BEEF-vdW": -0.86}, {"member": "R = phenyl", "note": "Protons moved as it relaxed. In each cell the molecules have given none to the face, where by the equation they give 1. The values are of the relaxed structure.", "rev-vdW-DF2": -1.44, "r²SCAN+rVV10": -1.45, "optB88-vdW": -1.45, "BEEF-vdW": -1.44}, {"member": "R = octyl", "note": "Protons moved as it relaxed. In each cell the molecules have given none to the face, where by the equation they give 1. The values are of the relaxed structure.", "rev-vdW-DF2": -0.75, "r²SCAN+rVV10": -0.75, "optB88-vdW": -0.75, "BEEF-vdW": -0.74}, {"member": "R = 1H,1H,2H,2H-perfluorodecyl", "note": "Protons moved as it relaxed. In each cell the molecules have given none to the face, where by the equation they give 1. The values are of the relaxed structure.", "rev-vdW-DF2": -0.66, "r²SCAN+rVV10": -0.67, "optB88-vdW": -0.67, "BEEF-vdW": -0.66}, {"member": "R = dodecyl", "note": "Protons moved as it relaxed. In each cell the molecules have given none to the face, where by the equation they give 1. The values are of the relaxed structure.", "rev-vdW-DF2": -0.61, "r²SCAN+rVV10": -0.61, "optB88-vdW": -0.61, "BEEF-vdW": -0.6}, {"member": "R = octadecyl", "note": "Protons moved as it relaxed. In each cell the molecules have given none to the face, where by the equation they give 1. The values are of the relaxed structure.", "rev-vdW-DF2": -0.47, "r²SCAN+rVV10": -0.47, "optB88-vdW": -0.47, "BEEF-vdW": -0.46}], "agreement": {"margin": 0.3, "all methods": {"on_each_member's_sign": {"agree": 6, "disagree": 0}, "on_each_pair's_order": {"agree": 6, "disagree": 0, "too_close_to_tell": 9}}, "r²SCAN+rVV10 against rev-vdW-DF2": {"on_each_member's_sign": {"agree": 6, "disagree": 0}, "on_each_pair's_order": {"agree": 6, "disagree": 0, "too_close_to_tell": 9}, "mean_difference": -0.00167, "mean_absolute_difference_as_percent_of_the_mean_size": 0.6, "mean_absolute_difference_in_changes_between_members_as_percent_of_their_mean_size": 2.3}, "optB88-vdW against rev-vdW-DF2": {"on_each_member's_sign": {"agree": 6, "disagree": 0}, "on_each_pair's_order": {"agree": 6, "disagree": 0, "too_close_to_tell": 9}, "mean_difference": -0.00333, "mean_absolute_difference_as_percent_of_the_mean_size": 0.4, "mean_absolute_difference_in_changes_between_members_as_percent_of_their_mean_size": 1.4}, "BEEF-vdW against rev-vdW-DF2": {"on_each_member's_sign": {"agree": 6, "disagree": 0}, "on_each_pair's_order": {"agree": 6, "disagree": 0, "too_close_to_tell": 9}, "mean_difference": 0.00833, "mean_absolute_difference_as_percent_of_the_mean_size": 1.0, "mean_absolute_difference_in_changes_between_members_as_percent_of_their_mean_size": 2.3}}}]}